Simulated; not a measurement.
{"material": "R-3m NaN₃(01-12) on P-3m1 La₂O₃(01-11)", "family": "junctions of semiconductors and insulators", "design": {"substrate": "La2O3", "film": "NaN3", "fit": 1}, "method": "One abrupt interface between two stoichiometric slabs in vacuum, at 0 K, with the film strained to the substrate. Indices are on the axes of each space group's standard setting. Each crystal was relaxed beforehand in r²SCAN+rVV10 in VASP. The learned potential PET-MAD ranked its faces and endings, and with D3 chose the arrangement, and but for magnetic metals and some other magnets set the film's thinning and inner displacements and each slab's far face, which DFT holds as they are. r²SCAN+rVV10 in our DFT code (PAW, 480 eV, dipole correction) relaxed up to 6 Å on each side of the interface, and the same atoms of each slab alone, for up to three pairs of endings. The values are those of the pair with the highest work of separation less the cost of its two cuts, which is the potential's less what the bare slabs gain in DFT. Band edges are those of the unstrained bulk crystals in HSE06, plus any spin–orbit shift from r²SCAN in VASP, lined up by the atoms' potentials in each slab's middle, and followed to the interface along any field there.", "check_against_measurements": {"summary": "The valence offsets were compared with published measurements on 103 pairs, whatever face was measured, and the conduction offsets on 40, many of them derived from measured gaps. They were 0.91 and 0.93 eV off (root mean square). Half of the valence offsets were within 0.38 eV, but 19 missed by over 1 eV, and the worst by 3.9 eV. Sorted afterwards, those with a face that is said to be made neutral by a partly filled plane, or with a warning of a field, did no better than predicting no change, and those with a gap of over 6 eV were about 1.2 eV off. The work and the dipole are unchecked. About a fifth of the library was added after this comparison: most of its magnets, ordered alloys and semimetals, every crystal of over 24 atoms, and those with Pr, Nd or a noble gas.", "properties": {"valence offset": {"bar": "missed, with a mean error in a change of 0.92 eV, against a bar of 0.35 and 1.76 for predicting no change", "least_change_taken_as_resolved": "0.95 eV"}, "conduction offset": {"bar": "missed, with a mean error in a change of 0.70 eV, against a bar of 0.35 and 1.42 for predicting no change", "least_change_taken_as_resolved": "0.95 eV"}}}, "known_limit": "Our DFT code often warns that a k-mesh, which is shifted off Γ, lacks the crystal's symmetry. For 107 bulk crystals with that warning, the HSE06 gaps were within 0.1 eV of VASP's. Its effect on the slabs is untested.", "warnings": ["Nothing tests how far the two crystals would react in time, or whether this interface could be grown. Other faces, endings or oxygen contents can give very different values."], "caution": "Some of these results are doubtful; see the notes after them.", "substrate": {"formula": "La2O3", "space_group": "P-3m1", "lattice_lengths_A": [3.924, 3.924, 6.077], "face": "(01-11)", "cells_in_the_ending": 1, "outer_planes_before_relaxing": "O, LaO at 0.8 Å, La at 1.2 Å, O at 1.9 Å", "on_the_relaxed_bare_face": "each element's outermost atom lies at a depth of 0.0 Å for O and 0.6 Å for La", "hse06_gap_eV": 5.27, "r2scan_rvv10_gap_without_spin_orbit_coupling_eV": 4.18, "spin_orbit_coupling_included": true, "bare_ionisation_energy_eV": 5.92, "bare_electron_affinity_eV": 0.65}, "film": {"formula": "NaN3", "space_group": "R-3m", "lattice_lengths_A": [3.551, 3.551, 15.253], "face": "(01-12)", "cells_in_the_ending": 1, "outer_planes_before_relaxing": "N, NaN at 0.4 Å, N at 0.9 Å, N at 2.9 Å", "on_the_relaxed_bare_face": "each element's outermost atom lies at a depth of 0.0 Å for N and 0.2 Å for Na", "note": "The lattice lengths are the unstrained crystal's, and the bare levels the strained film's.", "hse06_gap_eV": 5.24, "r2scan_rvv10_gap_without_spin_orbit_coupling_eV": 4.34, "spin_orbit_coupling_included": false, "bare_ionisation_energy_eV": 5.85, "bare_electron_affinity_eV": 0.61}, "fit": "4 cells of NaN₃(01-12) on 3 of La₂O₃(01-11), with [2-1-10] along [1-213], in 82.0 Å² and 217 atoms; the film is strained by +4.7% and +0.5% in the plane and −1.9% along its normal", "values": {"valence_offset_eV": -0.5, "conduction_offset_eV": -0.54, "work_of_separation_J_per_m2": 0.44, "shortest_distance_across_A": 2.27, "interface_dipole_eV": -0.57, "alignment": "staggered (type II), with the lower conduction edge in NaN₃ and the higher valence edge in La₂O₃"}, "standard_errors": {}, "definitions": {"valence_offset_eV": "The film's valence edge less the substrate's.", "conduction_offset_eV": "The film's conduction edge less the substrate's.", "work_of_separation_J_per_m2": "The energy to part the interface into two relaxed slabs, with the film still strained.", "shortest_distance_across_A": "The shortest distance between an atom of the substrate and one of the film.", "interface_dipole_eV": "How far joining raises the film's levels against the substrate's, from where a common vacuum level puts them."}, "search": ["the learned potential PET-MAD, with D3's dispersion, relaxed 32 placings, and has a work of separation of 0.57 J/m² for this one", "La₂O₃ ends, before relaxing and in one cell of its face, in O, LaO at 0.8 Å, La at 1.2 Å, O at 1.9 Å", "NaN₃ ends, before relaxing and in one cell of its face, in N, NaN at 0.4 Å, N at 0.9 Å, N at 2.9 Å"], "other_endings": [], "bonding": "shortest distance across 2.27 Å (Na–O, the film's atom first); contacts within 1.17 times their covalent radii and 0.7 Å of both atoms' shortest: Na–O 3.7 per nm² at 2.27–2.66 Å, N–La 8.5 per nm² at 2.91–3.24 Å, Na–La 1.2 per nm² at 3.75 Å", "structure": {"cell_A": [[-1.962, 6.963, 0.0], [-11.772, 0.0, 0.0], [0.0, 0.0, 53.76]], "symbols": "O La O La O O La O La O O La O La O O La O La O O La O La O O La O La O O La O La O O La O La O O La O La O O La O La O O La O La O O La O La O O La O La O O La O La O O La O La O O La O La O O La O La O O La O La O O La O La O O La O La O O La O La O N Na N N N Na N N N Na N N N Na N N N Na N N N Na N N N Na N N N Na N N N Na N N N Na N N N Na N N N Na N N N Na N N N Na N N N Na N N N Na N N N Na N N N Na N N N Na N N N Na N N N Na N N N Na N N N Na N N N Na N N N Na N N N Na N N N Na N N N Na N N", "substrate_atoms": 105, "positions_from_the_learned_potential_A": [[-5.89, 5.97, 7.42], [-3.93, 4.84, 8.0], [-5.88, 2.83, 8.43], [-3.93, 1.05, 8.56], [-7.85, 6.9, 9.21], [-3.92, 4.35, 10.28], [-5.89, 3.18, 10.9], [-3.93, 1.31, 11.11], [-3.92, 6.43, 11.49], [-5.88, 5.31, 12.13], [-5.89, 2.65, 13.23], [-3.92, 1.53, 13.89], [-3.92, 6.63, 14.16], [-5.89, 4.78, 14.42], [-3.92, 3.65, 15.08], [-3.92, 0.99, 16.19], [-3.92, 6.83, 16.86], [-5.89, 4.98, 17.12], [-3.92, 3.12, 17.38], [-5.89, 1.99, 18.05], [-3.92, 6.3, 19.16], [-5.89, 5.17, 19.83], [-3.92, 3.32, 20.09], [-5.89, 1.46, 20.35], [-3.92, 0.34, 21.02], [-5.94, 4.65, 22.1], [-3.94, 3.56, 22.74], [-5.91, 1.68, 23.09], [-5.95, 6.79, 23.34], [-3.95, 5.68, 23.89], [-3.98, 3.1, 25.0], [-5.83, 2.02, 25.8], [-7.99, 0.06, 25.87], [-3.83, 5.26, 26.16], [-5.79, 4.15, 26.87], [-1.96, 5.97, 7.42], [-11.78, 4.84, 8.0], [-1.96, 2.83, 8.43], [-11.77, 1.05, 8.56], [-3.92, 6.9, 9.21], [-11.77, 4.35, 10.28], [-1.96, 3.18, 10.9], [-11.77, 1.31, 11.11], [-11.77, 6.43, 11.49], [-1.96, 5.31, 12.13], [-1.96, 2.65, 13.23], [-11.77, 1.53, 13.89], [-11.77, 6.63, 14.16], [-1.96, 4.78, 14.42], [-11.77, 3.65, 15.08], [-11.77, 0.99, 16.19], [-11.77, 6.83, 16.86], [-1.96, 4.98, 17.12], [-11.77, 3.12, 17.38], [-1.96, 1.99, 18.05], [-11.77, 6.3, 19.16], [-1.96, 5.17, 19.83], [-11.77, 3.32, 20.09], [-1.96, 1.46, 20.35], [-11.77, 0.34, 21.02], [-1.95, 4.64, 22.09], [-11.75, 3.51, 22.77], [-1.96, 1.77, 23.12], [-1.91, 6.77, 23.32], [-11.75, 5.57, 23.94], [-11.64, 3.02, 25.06], [-1.97, 1.96, 25.59], [-3.97, 0.29, 25.78], [-11.72, 5.09, 26.24], [-1.96, 4.03, 26.57], [-9.81, 5.97, 7.42], [-7.85, 4.84, 8.0], [-9.81, 2.83, 8.43], [-7.85, 1.05, 8.56], [-11.77, 6.9, 9.21], [-7.85, 4.35, 10.28], [-9.81, 3.18, 10.9], [-7.85, 1.31, 11.11], [-7.85, 6.43, 11.49], [-9.81, 5.31, 12.13], [-9.81, 2.65, 13.23], [-7.85, 1.53, 13.89], [-7.85, 6.63, 14.16], [-9.81, 4.78, 14.42], [-7.85, 3.65, 15.08], [-7.85, 0.99, 16.19], [-7.85, 6.83, 16.86], [-9.81, 4.98, 17.12], [-7.85, 3.12, 17.38], [-9.81, 1.99, 18.05], [-7.85, 6.3, 19.16], [-9.81, 5.17, 19.83], [-7.85, 3.32, 20.09], [-9.81, 1.46, 20.35], [-7.85, 0.34, 21.02], [-9.78, 4.65, 22.1], [-7.86, 3.5, 22.83], [-9.76, 1.66, 23.07], [-9.81, 6.78, 23.35], [-7.86, 5.59, 24.04], [-7.85, 3.03, 25.15], [-9.79, 1.88, 25.85], [-11.78, 0.14, 25.69], [-7.85, 5.14, 26.32], [-9.78, 3.94, 27.03], [-6.79, 5.22, 46.34], [-7.91, 3.02, 46.12], [-5.72, 5.63, 46.15], [-4.63, 6.05, 45.95], [-7.64, 3.12, 43.68], [-9.79, 4.43, 43.42], [-6.62, 3.57, 43.34], [-5.59, 4.03, 43.01], [-9.3, 4.5, 41.05], [-5.32, 4.34, 40.54], [-8.5, 5.2, 40.55], [-7.7, 5.9, 40.04], [-4.54, 4.14, 38.26], [-6.95, 5.72, 37.74], [-9.14, 3.1, 37.75], [-8.34, 3.8, 37.24], [-6.17, 5.51, 35.46], [-7.59, 3.61, 34.94], [-5.37, 6.21, 34.95], [-9.96, 5.17, 34.44], [-7.33, 3.99, 32.45], [-9.54, 5.27, 32.16], [-6.29, 4.32, 32.03], [-5.25, 4.66, 31.6], [-9.34, 5.62, 29.82], [-5.31, 4.17, 29.14], [-8.23, 5.72, 29.45], [-7.13, 5.81, 29.05], [-5.81, 1.74, 46.34], [-8.89, 6.5, 46.12], [-4.74, 2.15, 46.15], [-3.65, 2.56, 45.95], [-8.62, 6.6, 43.68], [-8.81, 0.95, 43.42], [-5.64, 0.09, 43.34], [-4.61, 0.54, 43.01], [-8.32, 1.02, 41.05], [-4.34, 0.86, 40.54], [-7.52, 1.72, 40.55], [-6.72, 2.42, 40.04], [-3.56, 0.66, 38.26], [-5.97, 2.24, 37.74], [-10.12, 6.58, 37.75], [-7.36, 0.31, 37.24], [-5.19, 2.03, 35.46], [-6.61, 0.13, 34.94], [-4.39, 2.73, 34.95], [-8.98, 1.69, 34.44], [-6.26, 0.5, 32.43], [-8.5, 1.82, 32.1], [-5.22, 0.82, 31.99], [-4.19, 1.15, 31.54], [-8.26, 1.9, 29.53], [-3.86, 1.01, 29.11], [-7.17, 1.86, 29.09], [-6.09, 1.81, 28.64], [-13.17, 6.96, 46.34], [-2.51, 4.76, 46.12], [-10.13, 0.41, 46.15], [-9.05, 0.82, 45.95], [-2.25, 4.86, 43.68], [-4.4, 6.17, 43.42], [-12.99, 5.31, 43.34], [-11.96, 5.77, 43.01], [-3.9, 6.24, 41.05], [-11.7, 6.09, 40.54], [-3.1, 6.94, 40.55], [-0.34, 0.68, 40.04], [-10.92, 5.88, 38.26], [-11.36, 0.5, 37.74], [-3.74, 4.84, 37.75], [-2.94, 5.54, 37.24], [-10.58, 0.29, 35.46], [-2.19, 5.35, 34.94], [-9.78, 0.99, 34.95], [-4.57, 6.91, 34.44], [-1.96, 5.58, 32.46], [-4.08, 6.85, 32.12], [-12.71, 6.11, 32.2], [-11.71, 6.64, 31.93], [-1.65, 0.33, 28.37], [-11.44, 6.75, 29.6], [-0.55, 0.73, 28.49], [-11.23, 1.14, 28.59], [-12.19, 3.48, 46.34], [-1.53, 1.28, 46.12], [-11.11, 3.89, 46.15], [-10.03, 4.3, 45.95], [-1.27, 1.38, 43.68], [-3.42, 2.69, 43.42], [-12.01, 1.83, 43.34], [-10.98, 2.28, 43.01], [-2.92, 2.76, 41.05], [-10.72, 2.6, 40.54], [-2.12, 3.46, 40.55], [-1.32, 4.16, 40.04], [-9.94, 2.4, 38.26], [-12.34, 3.98, 37.74], [-2.76, 1.36, 37.75], [-1.96, 2.05, 37.24], [-11.56, 3.77, 35.46], [-1.21, 1.87, 34.94], [-10.76, 4.47, 34.95], [-3.59, 3.43, 34.44], [-0.91, 2.06, 32.36], [-3.1, 3.39, 32.03], [-11.67, 2.56, 32.01], [-10.67, 3.05, 31.66], [-2.87, 3.65, 29.46], [-10.3, 3.39, 29.22], [-1.82, 4.15, 29.3], [-12.54, 4.66, 29.13]], "relaxed_positions_A": [[-5.89, 5.97, 7.42], [-3.93, 4.84, 8.0], [-5.88, 2.83, 8.43], [-3.93, 1.05, 8.56], [-7.85, 6.9, 9.21], [-3.92, 4.35, 10.28], [-5.89, 3.18, 10.9], [-3.93, 1.31, 11.11], [-3.92, 6.43, 11.49], [-5.88, 5.31, 12.13], [-5.89, 2.65, 13.23], [-3.92, 1.53, 13.89], [-3.92, 6.63, 14.16], [-5.89, 4.78, 14.42], [-3.92, 3.65, 15.08], [-3.92, 0.99, 16.19], [-3.92, 6.83, 16.86], [-5.89, 4.98, 17.12], [-3.92, 3.12, 17.38], [-5.89, 1.99, 18.05], [-3.92, 6.3, 19.16], [-5.89, 5.17, 19.83], [-3.92, 3.32, 20.09], [-5.89, 1.46, 20.35], [-3.92, 0.34, 21.02], [-5.91, 4.62, 22.12], [-3.94, 3.5, 22.78], [-5.9, 1.62, 23.14], [-5.93, 6.75, 23.34], [-3.96, 5.63, 23.99], [-3.96, 2.97, 25.04], [-5.87, 1.88, 25.79], [-7.92, 0.02, 25.91], [-3.84, 5.1, 26.24], [-5.81, 3.99, 26.95], [-1.96, 5.97, 7.42], [-11.78, 4.84, 8.0], [-1.96, 2.83, 8.43], [-11.77, 1.05, 8.56], [-3.92, 6.9, 9.21], [-11.77, 4.35, 10.28], [-1.96, 3.18, 10.9], [-11.77, 1.31, 11.11], [-11.77, 6.43, 11.49], [-1.96, 5.31, 12.13], [-1.96, 2.65, 13.23], [-11.77, 1.53, 13.89], [-11.77, 6.63, 14.16], [-1.96, 4.78, 14.42], [-11.77, 3.65, 15.08], [-11.77, 0.99, 16.19], [-11.77, 6.83, 16.86], [-1.96, 4.98, 17.12], [-11.77, 3.12, 17.38], [-1.96, 1.99, 18.05], [-11.77, 6.3, 19.16], [-1.96, 5.17, 19.83], [-11.77, 3.32, 20.09], [-1.96, 1.46, 20.35], [-11.77, 0.34, 21.02], [-1.96, 4.59, 22.11], [-11.76, 3.46, 22.78], [-1.99, 1.66, 23.15], [-1.92, 6.71, 23.34], [-11.74, 5.52, 23.96], [-11.71, 2.92, 25.06], [-1.98, 1.84, 25.66], [-4.01, 0.19, 26.04], [-11.77, 5.01, 26.24], [-1.96, 3.87, 26.7], [-9.81, 5.97, 7.42], [-7.85, 4.84, 8.0], [-9.81, 2.83, 8.43], [-7.85, 1.05, 8.56], [-11.77, 6.9, 9.21], [-7.85, 4.35, 10.28], [-9.81, 3.18, 10.9], [-7.85, 1.31, 11.11], [-7.85, 6.43, 11.49], [-9.81, 5.31, 12.13], [-9.81, 2.65, 13.23], [-7.85, 1.53, 13.89], [-7.85, 6.63, 14.16], [-9.81, 4.78, 14.42], [-7.85, 3.65, 15.08], [-7.85, 0.99, 16.19], [-7.85, 6.83, 16.86], [-9.81, 4.98, 17.12], [-7.85, 3.12, 17.38], [-9.81, 1.99, 18.05], [-7.85, 6.3, 19.16], [-9.81, 5.17, 19.83], [-7.85, 3.32, 20.09], [-9.81, 1.46, 20.35], [-7.85, 0.34, 21.02], [-9.78, 4.59, 22.11], [-7.85, 3.47, 22.83], [-9.77, 1.6, 23.15], [-9.81, 6.73, 23.36], [-7.84, 5.58, 24.06], [-7.86, 2.98, 25.15], [-9.81, 1.8, 25.81], [-11.68, -0.03, 25.76], [-7.86, 5.05, 26.34], [-9.81, 3.87, 27.03], [-6.82, 5.2, 46.28], [-7.93, 3.01, 46.06], [-5.74, 5.61, 46.09], [-4.66, 6.03, 45.89], [-7.67, 3.11, 43.62], [-9.82, 4.42, 43.36], [-6.64, 3.56, 43.29], [-5.61, 4.01, 42.95], [-9.32, 4.49, 41.0], [-5.35, 4.33, 40.48], [-8.52, 5.19, 40.49], [-7.72, 5.89, 39.98], [-4.57, 4.12, 38.2], [-6.97, 5.7, 37.68], [-9.17, 3.08, 37.69], [-8.37, 3.78, 37.18], [-6.19, 5.5, 35.4], [-7.61, 3.6, 34.88], [-5.39, 6.2, 34.89], [-9.99, 5.15, 34.39], [-7.38, 3.97, 32.45], [-9.57, 5.24, 32.11], [-6.31, 4.28, 32.05], [-5.26, 4.58, 31.65], [-9.39, 5.61, 29.78], [-5.31, 3.92, 29.17], [-8.25, 5.58, 29.5], [-7.12, 5.53, 29.2], [-5.84, 1.72, 46.28], [-8.91, 6.49, 46.06], [-4.76, 2.13, 46.09], [-3.68, 2.55, 45.89], [-8.65, 6.59, 43.62], [-8.84, 0.94, 43.36], [-5.66, 0.08, 43.29], [-4.63, 0.53, 42.95], [-8.34, 1.01, 41.0], [-4.37, 0.85, 40.48], [-7.54, 1.7, 40.49], [-6.74, 2.4, 39.98], [-3.59, 0.64, 38.2], [-5.99, 2.22, 37.68], [-10.15, 6.56, 37.69], [-7.38, 0.3, 37.18], [-5.21, 2.02, 35.4], [-6.63, 0.12, 34.88], [-4.41, 2.71, 34.89], [-9.01, 1.67, 34.39], [-6.28, 0.46, 32.4], [-8.52, 1.79, 32.04], [-5.25, 0.77, 31.92], [-4.22, 1.09, 31.45], [-8.26, 1.92, 29.59], [-3.94, 0.63, 28.66], [-7.19, 1.73, 29.14], [-6.13, 1.54, 28.68], [-13.2, 6.94, 46.28], [-2.54, 4.75, 46.06], [-10.16, 0.39, 46.09], [-9.07, 0.81, 45.89], [-2.27, 4.85, 43.62], [-4.42, 6.16, 43.36], [-13.02, 5.3, 43.29], [-11.99, 5.75, 42.95], [-3.93, 6.23, 41.0], [-11.73, 6.07, 40.48], [-3.13, 6.93, 40.49], [-0.37, 0.66, 39.98], [-10.95, 5.86, 38.2], [-11.39, 0.48, 37.68], [-3.77, 4.82, 37.69], [-2.97, 5.52, 37.18], [-10.61, 0.27, 35.4], [-2.22, 5.34, 34.88], [-9.81, 0.97, 34.89], [-4.59, 6.9, 34.39], [-1.97, 5.53, 32.43], [-4.1, 6.8, 32.01], [-12.74, 6.08, 32.17], [-11.73, 6.62, 31.91], [-1.62, 0.2, 28.37], [-11.43, 6.75, 29.54], [-0.55, 0.67, 28.52], [-11.25, 1.13, 28.63], [-12.21, 3.46, 46.28], [-1.56, 1.26, 46.06], [-11.14, 3.87, 46.09], [-10.05, 4.29, 45.89], [-1.29, 1.36, 43.62], [-3.44, 2.68, 43.36], [-12.04, 1.82, 43.29], [-11.01, 2.27, 42.95], [-2.95, 2.75, 41.0], [-10.74, 2.59, 40.48], [-2.15, 3.44, 40.49], [-1.35, 4.14, 39.98], [-9.96, 2.38, 38.2], [-12.37, 3.96, 37.68], [-2.79, 1.34, 37.69], [-1.99, 2.04, 37.18], [-11.59, 3.76, 35.4], [-1.24, 1.86, 34.88], [-10.79, 4.46, 34.89], [-3.61, 3.41, 34.39], [-0.92, 2.01, 32.38], [-3.1, 3.31, 31.96], [-11.69, 2.53, 32.03], [-10.7, 3.04, 31.68], [-2.88, 3.68, 29.54], [-10.33, 3.35, 29.18], [-1.83, 4.18, 29.39], [-12.55, 4.68, 29.23]], "largest_force_eV_per_A": 0.179}, "notes_on_the_results": {"warnings": ["In the slab of NaN₃, the elements' potentials have shifted from the bulk's by amounts that differ by 0.51 eV, and their mean places its edges.", "The joined cell has rearranged, moving an atom of N in NaN₃ by 1.7 Å, and another search could end elsewhere.", "In the joined cell, through much of the slab of NaN₃, some distances between neighbours have changed by about 0.4 Å beyond any strain, so it may no longer have the structure that is named."]}, "run_times": ["structure search with the learned potential PET-MAD and D3 (217 atoms): 1,079 s on 16 vCPUs (AMD EPYC).", "r²SCAN+rVV10 potentials and edges of a bulk crystal in our DFT code, 2 runs (4 to 5 atoms): 3 to 6 s each on 16 vCPUs (AMD EPYC).", "HSE06 band edges of a bulk crystal in our DFT code, 2 runs (4 to 5 atoms): 7 s each on 16 vCPUs (AMD EPYC).", "r²SCAN+rVV10 relaxation of a slab in our DFT code, 3 runs (105 to 217 atoms): 43 to 939 s each on 16 vCPUs (AMD EPYC, Intel Xeon).", "r²SCAN+rVV10 single point of a slab in our DFT code, 3 runs (105 to 217 atoms): 37 to 212 s each on 16 vCPUs (AMD EPYC)."]}